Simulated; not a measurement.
{"formula": "YTiIr2", "space_group": "Fm-3m", "property": "Bader charges", "method": {"name": "r²SCAN, with Bader's analysis of the density", "program": "our DFT code", "known_error": "In our tests on over 100 crystals, our DFT code's and VASP's mean charges of an element differed by 0.01 e in the median, and by about 0.3 e at most, in perchlorates, where our DFT code's match a calculation with all the electrons."}, "notes": ["A Bader charge is not an oxidation state: in a salt it's usually smaller, and in an alloy it also counts how the atoms share the space.", "Our own script averages the atoms' charges, and gives any maximum of the density on a bond between two like atoms of a non-metal or metalloid to those atoms.", "Electrons between the atoms, as in an electride, count as an atom's unless the density has a maximum there.", "The values leave out spin–orbit coupling."], "caution": "The crystal's structure or ground state is in some doubt; see the notes after the results.", "values": {"mean_charges_e": {"Y": 1.66, "Ti": 1.53, "Ir": -1.59}, "mean_basin_volumes_Å3": {"Y": 12.4, "Ti": 10.1, "Ir": 23.5}}, "structure": {"cell": {"a": 6.529}, "sites": [["Y", "4a", 0, 0, 0], ["Ti", "4b", 0.5, 0.5, 0.5], ["Ir", "8c", 0.25, 0.25, 0.25]], "relaxed_in": "r²SCAN", "starting_structure": "a guess, made by putting other elements into a known structure and scaling its cell"}, "ground_state": {"method": "r²SCAN", "program": "our DFT code", "energy_above_hull_meV_per_atom": 290, "magnetic_order": "ferromagnetic", "kind_of_order_is_decided_in_this_method": false}, "notes_on_the_results": {"notes": ["The remaining notes are on the crystal's structure and ground state.", "The magnetic order is undecided, since the lowest states are too close to rank with confidence. DFT often gives a metal weak moments that the real one lacks, so this one's may not be real.", "The moments vanish in a run with spin–orbit coupling, so the magnetic order that is given may exist only without it."]}, "run_times": {"this_property": ["Our DFT code, r²SCAN single point with Bader charges (4 atoms, 15×15×15 k-mesh, spin-polarised): 34 s on 4 vCPUs (AMD EPYC)."]}}